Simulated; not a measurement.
{"series": "Reactions with HF in the gas: protolysis, by its H–F, at a precursor's Cl", "what_changes": "the precursor, which may be a fragment of one or the product of its earlier exchanges, and may never have been made", "about": "These values are gathered from the members' own records, and the series may have further members that aren't given here. A pair of members is compared in the methods that have both. The methods disagree on it if two put it in opposite orders, each by more than any stated margin, and it's otherwise too close to tell if one is within that margin. Signs are counted likewise. A percentage is null where the mean size is within the margin. Agreement between methods doesn't show that they're right.", "quantities": [{"quantity": "the reaction's enthalpy at 298 K, in kJ/mol", "methods_and_checks": ["Single points in def2-TZVPD in PySCF, on ωB97X-D3(BJ) structures (or in a few cases ωB97X-V's) that the learned potential OrbMol-v2 proposed, with harmonic thermal terms. Each is one reaction of free molecules in the gas, which was listed by rule, and the pair may react faster in another way. Against measurements on small molecules, ωB97M-V missed three of our five marks. Its reaction enthalpies are off by 7 kJ/mol on average (8%) in 27 cases with no transition metal, which passed, and by 20 (24%) in 14 with one, which missed. Its 16 rates of abstraction are off threefold on average, which passed. Its 12 other rates are off twentyfold, and their changes between like cases by 106%, which missed. The worst are its only two of transition metals: Ti(NMe2)4 with NH3 is ten million times too slow, for no known reason, and Fe(CO)4 with H2, which changes spin, 20,000 times too fast. Its 20 activation energies are off by 7 kJ/mol (42%), which missed. In that order CCSD(T), which lacks that Ti case, is off by 6%, 16%, elevenfold, eightfold and 21%. Four more cases have no calculated rate. Nearly all the rates are of silanes and germanes, and none is of Mo, W, Ru, Rh or Ir, nor of an exchange between centres, a silylation, an addition to an oxo or a transfer of O."], "members": [{"member": "AlCl2F + HF → AlClF2 + HCl", "note": "Its own record has doubts.", "ωB97M-V": -24.8, "PW6B95-D3(BJ)": -23.8, "PBE0-D3(BJ)": -19.2, "r²SCAN-D4": -25.8}, {"member": "BCl2F + HF → BClF2 + HCl", "ωB97M-V": -65.8, "PW6B95-D3(BJ)": -65.6, "PBE0-D3(BJ)": -60.4, "r²SCAN-D4": -65.9}, {"member": "GeCl2F2 + HF → GeClF3 + HCl", "ωB97M-V": 4.7, "PW6B95-D3(BJ)": 6.6, "PBE0-D3(BJ)": 10.4, "r²SCAN-D4": 2.3}, {"member": "GeCl3F + HF → GeCl2F2 + HCl", "ωB97M-V": 3.2, "PW6B95-D3(BJ)": 5.4, "PBE0-D3(BJ)": 9.6, "r²SCAN-D4": 0.4}, {"member": "GeClF3 + HF → GeF4 + HCl", "ωB97M-V": 7.3, "PW6B95-D3(BJ)": 8.8, "PBE0-D3(BJ)": 12.1, "r²SCAN-D4": 5.0}, {"member": "HfCl2F2 + HF → HfClF3 + HCl", "note": "Its own record has doubts.", "ωB97M-V": -24.3, "PW6B95-D3(BJ)": -21.2, "PBE0-D3(BJ)": -18.5, "r²SCAN-D4": -25.1}, {"member": "HfCl3F + HF → HfCl2F2 + HCl", "ωB97M-V": -24.8, "PW6B95-D3(BJ)": -20.9, "PBE0-D3(BJ)": -18.3, "r²SCAN-D4": -25.7}, {"member": "InCl2F + HF → InClF2 + HCl", "ωB97M-V": 55.9, "PW6B95-D3(BJ)": 58.3, "PBE0-D3(BJ)": 61.1, "r²SCAN-D4": 53.1}, {"member": "MoCl2F2 + HF → MoClF3 + HCl (MoCl2F2 as a triplet) (MoClF3 as a triplet)", "ωB97M-V": 8.3, "PW6B95-D3(BJ)": 15.0, "PBE0-D3(BJ)": 17.7, "r²SCAN-D4": 11.3}, {"member": "MoCl2F3 + HF → MoClF4 + HCl", "ωB97M-V": -11.7, "PW6B95-D3(BJ)": -3.5, "PBE0-D3(BJ)": -1.0, "r²SCAN-D4": -8.3}, {"member": "MoCl3F + HF → MoCl2F2 + HCl (MoCl3F as a triplet) (MoCl2F2 as a triplet)", "ωB97M-V": 8.5, "PW6B95-D3(BJ)": 15.7, "PBE0-D3(BJ)": 18.4, "r²SCAN-D4": 11.2}, {"member": "MoCl3F2 + HF → MoCl2F3 + HCl", "note": "Its own record has doubts.", "ωB97M-V": -9.1, "PW6B95-D3(BJ)": 0.4, "PBE0-D3(BJ)": 2.2, "r²SCAN-D4": -6.5}, {"member": "MoCl4F + HF → MoCl3F2 + HCl", "ωB97M-V": -14.1, "PW6B95-D3(BJ)": -3.7, "PBE0-D3(BJ)": -2.3, "r²SCAN-D4": -13.2}, {"member": "MoClF3 + HF → MoF4 + HCl (MoClF3 as a triplet) (MoF4 as a triplet)", "ωB97M-V": 12.1, "PW6B95-D3(BJ)": 17.4, "PBE0-D3(BJ)": 20.5, "r²SCAN-D4": 15.8}, {"member": "MoOCl2F2 + HF → MoOClF3 + HCl", "ωB97M-V": -20.5, "PW6B95-D3(BJ)": -12.0, "PBE0-D3(BJ)": -10.9, "r²SCAN-D4": -19.9}, {"member": "MoOCl3F + HF → MoOCl2F2 + HCl", "ωB97M-V": -22.8, "PW6B95-D3(BJ)": -13.2, "PBE0-D3(BJ)": -11.6, "r²SCAN-D4": -23.1}, {"member": "NbCl4F + HF → NbCl3F2 + HCl", "ωB97M-V": -37.5, "PW6B95-D3(BJ)": -28.1, "PBE0-D3(BJ)": -25.7, "r²SCAN-D4": -35.9}, {"member": "Ni(tmeda)ClF + HF → Ni(tmeda)F2 + HCl (tmeda is tetramethylethylenediamine, C6H16N2) (Ni(tmeda)ClF as a triplet) (Ni(tmeda)F2 as a triplet)", "ωB97M-V": 58.5, "PW6B95-D3(BJ)": 59.0, "PBE0-D3(BJ)": 64.1, "r²SCAN-D4": 57.7}, {"member": "NiClF + HF → NiF2 + HCl (NiClF as a triplet) (NiF2 as a triplet)", "ωB97M-V": 46.6, "PW6B95-D3(BJ)": 49.1, "PBE0-D3(BJ)": 51.6, "r²SCAN-D4": 49.0}, {"member": "PtClF(CO)2 + HF → PtF2(CO)2 + HCl", "ωB97M-V": 63.3, "PW6B95-D3(BJ)": 64.0, "PBE0-D3(BJ)": 66.7, "r²SCAN-D4": 52.9}, {"member": "RhCl2F + HF → RhClF2 + HCl (RhCl2F as a triplet) (RhClF2 as a triplet)", "note": "Its own record has doubts.", "ωB97M-V": 48.9, "PW6B95-D3(BJ)": 55.1, "PBE0-D3(BJ)": 56.4, "r²SCAN-D4": 49.2}, {"member": "RhClF2 + HF → RhF3 + HCl (RhClF2 as a triplet) (RhF3 as a triplet)", "ωB97M-V": 80.7, "PW6B95-D3(BJ)": 88.4, "PBE0-D3(BJ)": 89.7, "r²SCAN-D4": 80.0}, {"member": "RuCl3F + HF → RuCl2F2 + HCl (RuCl2F2 as a quintet)", "note": "Its own record has doubts.", "ωB97M-V": 50.2, "PW6B95-D3(BJ)": 52.8, "PBE0-D3(BJ)": 37.9, "r²SCAN-D4": 6.1}, {"member": "RuClF(CO)3 + HF → RuF2(CO)3 + HCl", "ωB97M-V": 52.5, "PW6B95-D3(BJ)": 54.3, "PBE0-D3(BJ)": 57.3, "r²SCAN-D4": 42.7}, {"member": "ScCl2F + HF → ScClF2 + HCl", "ωB97M-V": -20.2, "PW6B95-D3(BJ)": -17.3, "PBE0-D3(BJ)": -15.0, "r²SCAN-D4": -20.2}, {"member": "ScClF2 + HF → ScF3 + HCl", "ωB97M-V": -16.9, "PW6B95-D3(BJ)": -15.2, "PBE0-D3(BJ)": -12.5, "r²SCAN-D4": -17.2}, {"member": "SiCl2F2 + HF → SiClF3 + HCl", "ωB97M-V": -55.0, "PW6B95-D3(BJ)": -54.2, "PBE0-D3(BJ)": -48.8, "r²SCAN-D4": -57.4}, {"member": "SiCl3F + HF → SiCl2F2 + HCl", "ωB97M-V": -54.5, "PW6B95-D3(BJ)": -53.0, "PBE0-D3(BJ)": -47.3, "r²SCAN-D4": -57.0}, {"member": "SiH2ClF + HF → SiH2F2 + HCl", "ωB97M-V": -50.1, "PW6B95-D3(BJ)": -48.9, "PBE0-D3(BJ)": -42.9, "r²SCAN-D4": -50.9}, {"member": "SiHCl2F + HF → SiHClF2 + HCl", "ωB97M-V": -54.0, "PW6B95-D3(BJ)": -52.7, "PBE0-D3(BJ)": -46.8, "r²SCAN-D4": -55.6}, {"member": "SiHClF2 + HF → SiHF3 + HCl", "ωB97M-V": -56.4, "PW6B95-D3(BJ)": -55.7, "PBE0-D3(BJ)": -50.1, "r²SCAN-D4": -57.8}, {"member": "SnCl2F2 + HF → SnClF3 + HCl", "ωB97M-V": 33.6, "PW6B95-D3(BJ)": 35.9, "PBE0-D3(BJ)": 39.0, "r²SCAN-D4": 30.6}, {"member": "SnCl3F + HF → SnCl2F2 + HCl", "ωB97M-V": 30.9, "PW6B95-D3(BJ)": 33.3, "PBE0-D3(BJ)": 36.8, "r²SCAN-D4": 27.6}, {"member": "SnClF + HF → SnF2 + HCl", "note": "Its own record has doubts.", "ωB97M-V": 15.8, "PW6B95-D3(BJ)": 20.2, "PBE0-D3(BJ)": 23.7, "r²SCAN-D4": 15.8}, {"member": "SnClF3 + HF → SnF4 + HCl", "ωB97M-V": 37.0, "PW6B95-D3(BJ)": 39.3, "PBE0-D3(BJ)": 41.9, "r²SCAN-D4": 34.1}, {"member": "Ta(CH3)3ClF + HF → Ta(CH3)3F2 + HCl", "ωB97M-V": -36.6, "PW6B95-D3(BJ)": -32.3, "PBE0-D3(BJ)": -28.8, "r²SCAN-D4": -38.6}, {"member": "TaCl4F + HF → TaCl3F2 + HCl", "note": "Its own record has doubts.", "ωB97M-V": -41.2, "PW6B95-D3(BJ)": -33.4, "PBE0-D3(BJ)": -30.5, "r²SCAN-D4": -41.0}, {"member": "TiCl2F2 + HF → TiClF3 + HCl", "ωB97M-V": -30.7, "PW6B95-D3(BJ)": -24.5, "PBE0-D3(BJ)": -23.5, "r²SCAN-D4": -28.8}, {"member": "TiCl3F + HF → TiCl2F2 + HCl", "ωB97M-V": -29.9, "PW6B95-D3(BJ)": -22.9, "PBE0-D3(BJ)": -22.0, "r²SCAN-D4": -28.2}, {"member": "TiCpCl2F + HF → TiCpClF2 + HCl (Cp is cyclopentadienyl, C5H5)", "ωB97M-V": -20.7, "PW6B95-D3(BJ)": -14.8, "PBE0-D3(BJ)": -13.1, "r²SCAN-D4": -22.2}, {"member": "WCl2F3 + HF → WClF4 + HCl", "note": "Its own record has doubts.", "ωB97M-V": -11.6, "PW6B95-D3(BJ)": -5.1, "PBE0-D3(BJ)": -1.9, "r²SCAN-D4": -9.1}, {"member": "WCl3F2 + HF → WCl2F3 + HCl", "note": "Its own record has doubts.", "ωB97M-V": -10.6, "PW6B95-D3(BJ)": -3.0, "PBE0-D3(BJ)": -0.3, "r²SCAN-D4": -8.8}, {"member": "WCl4F + HF → WCl3F2 + HCl", "note": "Its own record has doubts.", "ωB97M-V": -20.0, "PW6B95-D3(BJ)": -11.0, "PBE0-D3(BJ)": -8.5, "r²SCAN-D4": -19.2}, {"member": "WCl4F2 + HF → WCl3F3 + HCl", "ωB97M-V": -36.2, "PW6B95-D3(BJ)": -25.2, "PBE0-D3(BJ)": -23.4, "r²SCAN-D4": -34.2}, {"member": "WCl5F + HF → WCl4F2 + HCl", "ωB97M-V": -40.2, "PW6B95-D3(BJ)": -28.5, "PBE0-D3(BJ)": -26.4, "r²SCAN-D4": -38.5}, {"member": "WO2ClF + HF → WO2F2 + HCl", "ωB97M-V": -6.2, "PW6B95-D3(BJ)": -0.9, "PBE0-D3(BJ)": 1.4, "r²SCAN-D4": -6.6}, {"member": "WOCl3F + HF → WOCl2F2 + HCl", "ωB97M-V": -31.1, "PW6B95-D3(BJ)": -23.0, "PBE0-D3(BJ)": -20.4, "r²SCAN-D4": -31.3}, {"member": "ZrCl2F2 + HF → ZrClF3 + HCl", "note": "Its own record has doubts.", "ωB97M-V": -25.9, "PW6B95-D3(BJ)": -21.5, "PBE0-D3(BJ)": -19.1, "r²SCAN-D4": -25.3}, {"member": "ZrCl3F + HF → ZrCl2F2 + HCl", "ωB97M-V": -25.8, "PW6B95-D3(BJ)": -20.6, "PBE0-D3(BJ)": -18.3, "r²SCAN-D4": -25.3}], "agreement": {"margin": 4.0, "all methods": {"on_each_member's_sign": {"agree": 41, "disagree": 0, "too_close_to_tell": 8}, "on_each_pair's_order": {"agree": 1043, "disagree": 9, "too_close_to_tell": 124}}, "PW6B95-D3(BJ) against ωB97M-V": {"on_each_member's_sign": {"agree": 43, "disagree": 0, "too_close_to_tell": 6}, "on_each_pair's_order": {"agree": 1063, "disagree": 0, "too_close_to_tell": 113}, "mean_difference": 4.79, "mean_absolute_difference_as_percent_of_the_mean_size": 15.2, "mean_absolute_difference_in_changes_between_members_as_percent_of_their_mean_size": 9.1}, "PBE0-D3(BJ) against ωB97M-V": {"on_each_member's_sign": {"agree": 42, "disagree": 0, "too_close_to_tell": 7}, "on_each_pair's_order": {"agree": 1067, "disagree": 0, "too_close_to_tell": 109}, "mean_difference": 7.39, "mean_absolute_difference_as_percent_of_the_mean_size": 25.0, "mean_absolute_difference_in_changes_between_members_as_percent_of_their_mean_size": 8.7}, "r²SCAN-D4 against ωB97M-V": {"on_each_member's_sign": {"agree": 47, "disagree": 0, "too_close_to_tell": 2}, "on_each_pair's_order": {"agree": 1063, "disagree": 9, "too_close_to_tell": 104}, "mean_difference": -1.36, "mean_absolute_difference_as_percent_of_the_mean_size": 8.8, "mean_absolute_difference_in_changes_between_members_as_percent_of_their_mean_size": 10.9}}}, {"quantity": "the enthalpy of the fastest path's highest saddle over the free reactants at 298 K, in kJ/mol", "methods_and_checks": ["Single points in def2-TZVPD in PySCF, on ωB97X-D3(BJ) structures (or in a few cases ωB97X-V's) that the learned potential OrbMol-v2 proposed, with harmonic thermal terms. Each is one reaction of free molecules in the gas, which was listed by rule, and the pair may react faster in another way. Against measurements on small molecules, ωB97M-V missed three of our five marks. Its reaction enthalpies are off by 7 kJ/mol on average (8%) in 27 cases with no transition metal, which passed, and by 20 (24%) in 14 with one, which missed. Its 16 rates of abstraction are off threefold on average, which passed. Its 12 other rates are off twentyfold, and their changes between like cases by 106%, which missed. The worst are its only two of transition metals: Ti(NMe2)4 with NH3 is ten million times too slow, for no known reason, and Fe(CO)4 with H2, which changes spin, 20,000 times too fast. Its 20 activation energies are off by 7 kJ/mol (42%), which missed. In that order CCSD(T), which lacks that Ti case, is off by 6%, 16%, elevenfold, eightfold and 21%. Four more cases have no calculated rate. Nearly all the rates are of silanes and germanes, and none is of Mo, W, Ru, Rh or Ir, nor of an exchange between centres, a silylation, an addition to an oxo or a transfer of O."], "members": [{"member": "AlCl2F + HF → AlClF2 + HCl", "note": "Its own record has doubts.", "ωB97M-V": -45.3, "PW6B95-D3(BJ)": -44.9, "PBE0-D3(BJ)": -49.9, "r²SCAN-D4": -62.1}, {"member": "BCl2F + HF → BClF2 + HCl", "ωB97M-V": 48.7, "PW6B95-D3(BJ)": 50.8, "PBE0-D3(BJ)": 44.6, "r²SCAN-D4": 35.0}, {"member": "GeCl2F2 + HF → GeClF3 + HCl", "ωB97M-V": 91.5, "PW6B95-D3(BJ)": 93.3, "PBE0-D3(BJ)": 87.7, "r²SCAN-D4": 72.6}, {"member": "GeCl3F + HF → GeCl2F2 + HCl", "ωB97M-V": 95.4, "PW6B95-D3(BJ)": 97.0, "PBE0-D3(BJ)": 91.8, "r²SCAN-D4": 77.8}, {"member": "GeClF3 + HF → GeF4 + HCl", "ωB97M-V": 88.6, "PW6B95-D3(BJ)": 90.4, "PBE0-D3(BJ)": 84.5, "r²SCAN-D4": 68.4}, {"member": "HfCl2F2 + HF → HfClF3 + HCl", "note": "Its own record has doubts.", "ωB97M-V": -11.9, "PW6B95-D3(BJ)": -6.8, "PBE0-D3(BJ)": -12.2, "r²SCAN-D4": -25.8}, {"member": "HfCl3F + HF → HfCl2F2 + HCl", "ωB97M-V": -8.4, "PW6B95-D3(BJ)": -3.3, "PBE0-D3(BJ)": -8.8, "r²SCAN-D4": -21.7}, {"member": "MoCl2F2 + HF → MoClF3 + HCl (MoCl2F2 as a triplet) (MoClF3 as a triplet)", "ωB97M-V": 34.6, "PW6B95-D3(BJ)": 43.1, "PBE0-D3(BJ)": 41.4, "r²SCAN-D4": 30.0}, {"member": "MoCl2F3 + HF → MoClF4 + HCl", "ωB97M-V": -7.5, "PW6B95-D3(BJ)": 0.1, "PBE0-D3(BJ)": -3.8, "r²SCAN-D4": -20.3}, {"member": "MoCl3F + HF → MoCl2F2 + HCl (MoCl3F as a triplet) (MoCl2F2 as a triplet)", "ωB97M-V": 34.5, "PW6B95-D3(BJ)": 41.5, "PBE0-D3(BJ)": 39.8, "r²SCAN-D4": 30.2}, {"member": "MoCl3F2 + HF → MoCl2F3 + HCl", "note": "Its own record has doubts.", "ωB97M-V": -11.1, "PW6B95-D3(BJ)": -3.0, "PBE0-D3(BJ)": -6.5, "r²SCAN-D4": -23.2}, {"member": "MoCl4F + HF → MoCl3F2 + HCl", "ωB97M-V": 8.4, "PW6B95-D3(BJ)": 14.1, "PBE0-D3(BJ)": 11.6, "r²SCAN-D4": -5.1}, {"member": "MoClF3 + HF → MoF4 + HCl (MoClF3 as a triplet) (MoF4 as a triplet)", "ωB97M-V": 29.1, "PW6B95-D3(BJ)": 38.0, "PBE0-D3(BJ)": 33.9, "r²SCAN-D4": 21.4}, {"member": "MoOCl2F2 + HF → MoOClF3 + HCl", "ωB97M-V": 19.3, "PW6B95-D3(BJ)": 27.5, "PBE0-D3(BJ)": 23.1, "r²SCAN-D4": 8.6}, {"member": "MoOCl3F + HF → MoOCl2F2 + HCl", "ωB97M-V": 21.1, "PW6B95-D3(BJ)": 28.1, "PBE0-D3(BJ)": 24.7, "r²SCAN-D4": 10.0}, {"member": "NbCl4F + HF → NbCl3F2 + HCl", "ωB97M-V": -2.7, "PW6B95-D3(BJ)": 3.9, "PBE0-D3(BJ)": -0.2, "r²SCAN-D4": -14.7}, {"member": "PtClF(CO)2 + HF → PtF2(CO)2 + HCl", "ωB97M-V": 80.1, "PW6B95-D3(BJ)": 84.8, "PBE0-D3(BJ)": 79.7, "r²SCAN-D4": 63.1}, {"member": "RuCl3F + HF → RuCl2F2 + HCl (RuCl2F2 as a quintet)", "note": "Its own record has doubts.", "ωB97M-V": 33.1, "PW6B95-D3(BJ)": 34.7, "PBE0-D3(BJ)": 12.6, "r²SCAN-D4": -25.4}, {"member": "SiCl2F2 + HF → SiClF3 + HCl", "ωB97M-V": 101.3, "PW6B95-D3(BJ)": 100.9, "PBE0-D3(BJ)": 98.2, "r²SCAN-D4": 85.7}, {"member": "SiCl3F + HF → SiCl2F2 + HCl", "ωB97M-V": 110.7, "PW6B95-D3(BJ)": 111.2, "PBE0-D3(BJ)": 108.7, "r²SCAN-D4": 99.9}, {"member": "SiH2ClF + HF → SiH2F2 + HCl", "ωB97M-V": 87.3, "PW6B95-D3(BJ)": 87.9, "PBE0-D3(BJ)": 85.8, "r²SCAN-D4": 78.8}, {"member": "SiHCl2F + HF → SiHClF2 + HCl", "ωB97M-V": 97.2, "PW6B95-D3(BJ)": 98.0, "PBE0-D3(BJ)": 95.0, "r²SCAN-D4": 86.0}, {"member": "SiHClF2 + HF → SiHF3 + HCl", "ωB97M-V": 94.3, "PW6B95-D3(BJ)": 94.7, "PBE0-D3(BJ)": 91.7, "r²SCAN-D4": 81.9}, {"member": "SnCl2F2 + HF → SnClF3 + HCl", "ωB97M-V": 49.7, "PW6B95-D3(BJ)": 52.5, "PBE0-D3(BJ)": 46.1, "r²SCAN-D4": 28.6}, {"member": "SnCl3F + HF → SnCl2F2 + HCl", "ωB97M-V": 51.8, "PW6B95-D3(BJ)": 54.4, "PBE0-D3(BJ)": 48.3, "r²SCAN-D4": 31.7}, {"member": "SnClF + HF → SnF2 + HCl", "note": "Its own record has doubts.", "ωB97M-V": -10.0, "PW6B95-D3(BJ)": -6.7, "PBE0-D3(BJ)": -11.2, "r²SCAN-D4": -25.1}, {"member": "SnClF3 + HF → SnF4 + HCl", "ωB97M-V": 47.4, "PW6B95-D3(BJ)": 50.2, "PBE0-D3(BJ)": 43.6, "r²SCAN-D4": 25.2}, {"member": "Ta(CH3)3ClF + HF → Ta(CH3)3F2 + HCl", "ωB97M-V": 16.0, "PW6B95-D3(BJ)": 20.1, "PBE0-D3(BJ)": 16.9, "r²SCAN-D4": 3.8}, {"member": "TaCl4F + HF → TaCl3F2 + HCl", "note": "Its own record has doubts.", "ωB97M-V": -10.5, "PW6B95-D3(BJ)": -4.1, "PBE0-D3(BJ)": -8.1, "r²SCAN-D4": -22.3}, {"member": "TiCl2F2 + HF → TiClF3 + HCl", "ωB97M-V": 22.1, "PW6B95-D3(BJ)": 26.4, "PBE0-D3(BJ)": 20.2, "r²SCAN-D4": 6.3}, {"member": "TiCl3F + HF → TiCl2F2 + HCl", "ωB97M-V": 25.9, "PW6B95-D3(BJ)": 29.3, "PBE0-D3(BJ)": 23.6, "r²SCAN-D4": 10.4}, {"member": "TiCpCl2F + HF → TiCpClF2 + HCl (Cp is cyclopentadienyl, C5H5)", "ωB97M-V": 23.8, "PW6B95-D3(BJ)": 25.5, "PBE0-D3(BJ)": 23.5, "r²SCAN-D4": 9.2}, {"member": "WCl2F3 + HF → WClF4 + HCl", "note": "Its own record has doubts.", "ωB97M-V": -23.7, "PW6B95-D3(BJ)": -16.7, "PBE0-D3(BJ)": -20.2, "r²SCAN-D4": -35.6}, {"member": "WCl3F2 + HF → WCl2F3 + HCl", "note": "Its own record has doubts.", "ωB97M-V": -26.7, "PW6B95-D3(BJ)": -19.4, "PBE0-D3(BJ)": -22.6, "r²SCAN-D4": -38.0}, {"member": "WCl4F + HF → WCl3F2 + HCl", "note": "Its own record has doubts.", "ωB97M-V": -4.6, "PW6B95-D3(BJ)": 1.3, "PBE0-D3(BJ)": -1.2, "r²SCAN-D4": -16.7}, {"member": "WCl4F2 + HF → WCl3F3 + HCl", "ωB97M-V": 58.4, "PW6B95-D3(BJ)": 65.5, "PBE0-D3(BJ)": 65.6, "r²SCAN-D4": 50.2}, {"member": "WCl5F + HF → WCl4F2 + HCl", "ωB97M-V": 65.3, "PW6B95-D3(BJ)": 74.2, "PBE0-D3(BJ)": 74.6, "r²SCAN-D4": 60.9}, {"member": "WO2ClF + HF → WO2F2 + HCl", "ωB97M-V": 27.8, "PW6B95-D3(BJ)": 32.2, "PBE0-D3(BJ)": 27.2, "r²SCAN-D4": 12.1}, {"member": "WOCl3F + HF → WOCl2F2 + HCl", "ωB97M-V": 16.4, "PW6B95-D3(BJ)": 23.0, "PBE0-D3(BJ)": 19.8, "r²SCAN-D4": 6.0}, {"member": "ZrCl2F2 + HF → ZrClF3 + HCl", "note": "Its own record has doubts.", "ωB97M-V": -9.8, "PW6B95-D3(BJ)": -3.8, "PBE0-D3(BJ)": -9.7, "r²SCAN-D4": -23.1}, {"member": "ZrCl3F + HF → ZrCl2F2 + HCl", "ωB97M-V": -6.5, "PW6B95-D3(BJ)": -0.7, "PBE0-D3(BJ)": -6.4, "r²SCAN-D4": -19.3}], "agreement": {"margin": 4.0, "all methods": {"on_each_member's_sign": {"agree": 31, "disagree": 2, "too_close_to_tell": 8}, "on_each_pair's_order": {"agree": 711, "disagree": 16, "too_close_to_tell": 93}}, "PW6B95-D3(BJ) against ωB97M-V": {"on_each_member's_sign": {"agree": 34, "disagree": 0, "too_close_to_tell": 7}, "on_each_pair's_order": {"agree": 747, "disagree": 0, "too_close_to_tell": 73}, "mean_difference": 4.49, "mean_absolute_difference_as_percent_of_the_mean_size": 11.1, "mean_absolute_difference_in_changes_between_members_as_percent_of_their_mean_size": 6.7}, "PBE0-D3(BJ) against ωB97M-V": {"on_each_member's_sign": {"agree": 38, "disagree": 0, "too_close_to_tell": 3}, "on_each_pair's_order": {"agree": 735, "disagree": 8, "too_close_to_tell": 77}, "mean_difference": 0.0561, "mean_absolute_difference_as_percent_of_the_mean_size": 8.6, "mean_absolute_difference_in_changes_between_members_as_percent_of_their_mean_size": 10.5}, "r²SCAN-D4 against ωB97M-V": {"on_each_member's_sign": {"agree": 37, "disagree": 2, "too_close_to_tell": 2}, "on_each_pair's_order": {"agree": 717, "disagree": 16, "too_close_to_tell": 87}, "mean_difference": -14.3, "mean_absolute_difference_as_percent_of_the_mean_size": 35.3, "mean_absolute_difference_in_changes_between_members_as_percent_of_their_mean_size": 14.1}}}]}